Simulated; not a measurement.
{"material": "P-4m2 AlGaAs₂(112) [zincblende (110)] on I4₁/amd TiO₂(112)", "family": "junctions of semiconductors and insulators", "design": {"substrate": "TiO2 I4_1/amd", "film": "AlGaAs2", "fit": 1}, "method": "One abrupt interface between two stoichiometric slabs in vacuum, at 0 K, with the film strained to the substrate. Indices are on the axes of each space group's standard setting. Each crystal was relaxed beforehand in r²SCAN+rVV10 in VASP. The learned potential PET-MAD ranked its faces and endings, and with D3 chose the arrangement, and but for magnetic metals and some other magnets set the film's thinning and inner displacements and each slab's far face, which DFT holds as they are. r²SCAN+rVV10 in our DFT code (PAW, 480 eV, dipole correction) relaxed up to 6 Å on each side of the interface, and the same atoms of each slab alone, for up to three pairs of endings. The values are those of the pair with the highest work of separation less the cost of its two cuts, which is the potential's less what the bare slabs gain in DFT. Band edges are those of the unstrained bulk crystals in HSE06, plus any spin–orbit shift from r²SCAN in VASP, lined up by the atoms' potentials in each slab's middle, and followed to the interface along any field there.", "check_against_measurements": {"summary": "The valence offsets were compared with published measurements on 103 pairs, whatever face was measured, and the conduction offsets on 40, many of them derived from measured gaps. They were 0.91 and 0.93 eV off (root mean square). Half of the valence offsets were within 0.38 eV, but 19 missed by over 1 eV, and the worst by 3.9 eV. Sorted afterwards, those with a face that is said to be made neutral by a partly filled plane, or with a warning of a field, did no better than predicting no change, and those with a gap of over 6 eV were about 1.2 eV off. The work and the dipole are unchecked. About a fifth of the library was added after this comparison: most of its magnets, ordered alloys and semimetals, every crystal of over 24 atoms, and those with Pr, Nd or a noble gas.", "properties": {"valence offset": {"bar": "missed, with a mean error in a change of 0.92 eV, against a bar of 0.35 and 1.76 for predicting no change", "least_change_taken_as_resolved": "0.95 eV"}, "conduction offset": {"bar": "missed, with a mean error in a change of 0.70 eV, against a bar of 0.35 and 1.42 for predicting no change", "least_change_taken_as_resolved": "0.95 eV"}}}, "known_limit": "Our DFT code often warns that a k-mesh, which is shifted off Γ, lacks the crystal's symmetry. For 107 bulk crystals with that warning, the HSE06 gaps were within 0.1 eV of VASP's. Its effect on the slabs is untested.", "warnings": ["AlGaAs₂ is a small ordered cell, which stands for a crystal whose mixed atoms are usually disordered. Its gap and band edges may differ from a random one's by a few tenths of an eV.", "Nothing tests how far the two crystals would react in time, or whether this interface could be grown. Other faces, endings or oxygen contents can give very different values."], "caution": "Some of these results are doubtful; see the notes after them.", "substrate": {"formula": "TiO2", "space_group": "I4_1/amd", "lattice_lengths_A": [3.785, 3.785, 9.516], "face": "(112)", "cells_in_the_ending": 1, "outer_planes_before_relaxing": "O₂, Ti₂ at 1.0 Å, O₂ at 1.9 Å, O₂ at 2.3 Å", "on_the_relaxed_bare_face": "each element's outermost atom lies at a depth of 0.0 Å for O and 1.0 Å for Ti", "hse06_gap_eV": 3.59, "r2scan_rvv10_gap_without_spin_orbit_coupling_eV": 2.48, "spin_orbit_coupling_included": false, "bare_ionisation_energy_eV": 8.76, "bare_electron_affinity_eV": 5.17}, "film": {"formula": "AlGaAs2", "space_group": "P-4m2", "lattice_lengths_A": [3.996, 3.996, 5.672], "face": "(112)", "cells_in_the_ending": 1, "outer_planes_before_relaxing": "AlGaAs₂, AlGaAs₂ at 2.0 Å", "on_the_relaxed_bare_face": "each element's outermost atom lies at a depth of 0.0 Å for As, 0.7 Å for Al and 0.7 Å for Ga", "note": "The lattice lengths are the unstrained crystal's, and the bare levels the strained film's.", "hse06_gap_eV": 1.75, "r2scan_rvv10_gap_without_spin_orbit_coupling_eV": 1.46, "spin_orbit_coupling_included": true, "bare_ionisation_energy_eV": 5.41, "bare_electron_affinity_eV": 3.66}, "fit": "2 cells of AlGaAs₂(112) on 3 of TiO₂(112), with [1-10] along [11-1], in 87.7 Å² and 232 atoms; the film is strained by +0.3% and −3.4% in the plane and +1.4% along its normal", "values": {"valence_offset_eV": 3.27, "conduction_offset_eV": 1.43, "work_of_separation_J_per_m2": 0.56, "shortest_distance_across_A": 1.74, "interface_dipole_eV": -0.08, "alignment": "staggered (type II), with the lower conduction edge in TiO₂ and the higher valence edge in AlGaAs₂"}, "standard_errors": {"valence_offset_eV": 0.2, "conduction_offset_eV": 0.2, "interface_dipole_eV": 0.2}, "definitions": {"valence_offset_eV": "The film's valence edge less the substrate's.", "conduction_offset_eV": "The film's conduction edge less the substrate's.", "work_of_separation_J_per_m2": "The energy to part the interface into two relaxed slabs, with the film still strained.", "shortest_distance_across_A": "The shortest distance between an atom of the substrate and one of the film.", "interface_dipole_eV": "How far joining raises the film's levels against the substrate's, from where a common vacuum level puts them.", "standard_errors": "Rough allowances for tied endings, a field in a slab, charge in r²SCAN's bands or a semimetal's gap on the k-mesh. They aren't statistical, and leave out the method's own error."}, "search": ["the learned potential PET-MAD, with D3's dispersion, relaxed 32 placings, and has a work of separation of 0.60 J/m² for this one", "TiO₂ ends, before relaxing and in one cell of its face, in O₂, Ti₂ at 1.0 Å, O₂ at 1.9 Å, O₂ at 2.3 Å", "AlGaAs₂ ends, before relaxing and in one cell of its face, in AlGaAs₂, AlGaAs₂ at 2.0 Å", "AlGaAs₂'s indices are on its ordered cell's axes, and its (112) is the (110) face of its parent zincblende"], "other_endings": [], "bonding": "shortest distance across 1.74 Å (Al–O, the film's atom first); contacts within 1.17 times their covalent radii and 0.7 Å of both atoms' shortest: Al–O 2.3 per nm² at 1.74–1.83 Å, Ga–O 1.1 per nm² at 1.98 Å, As–Ti 3.4 per nm² at 2.72–3.17 Å", "structure": {"cell_A": [[0.0, 5.459, 0.0], [-16.06, 0.0, 0.0], [0.0, 0.0, 53.76]], "symbols": "O O Ti Ti O O O O Ti Ti O O O O Ti Ti O O O O Ti Ti O O O O Ti Ti O O O O Ti Ti O O O O Ti Ti O O O O Ti Ti O O O O Ti Ti O O O O Ti Ti O O O O Ti Ti O O O O Ti Ti O O O O Ti Ti O O O O Ti Ti O O O O Ti Ti O O O O Ti Ti O O O O Ti Ti O O O O Ti Ti O O O O Ti Ti O O O O Ti Ti O O O O Ti Ti O O O O Ti Ti O O O O Ti Ti O O O O Ti Ti O O As Ga Al As As Ga Al As As Ga Al As As Ga Al As As Ga Al As As Ga Al As As Ga Al As As Ga Al As As Ga Al As As Ga Al As As Ga Al As As Ga Al As As Ga Al As As Ga Al As As Ga Al As As Ga Al As As Ga Al As As Ga Al As As Ga Al As As Ga Al As As Ga Al As As Ga Al As", "substrate_atoms": 144, "positions_from_the_learned_potential_A": [[-6.62, 4.95, 6.65], [-5.43, 2.22, 6.65], [-6.48, 1.0, 7.64], [-5.57, 3.73, 7.64], [-5.29, 0.15, 8.63], [-6.76, 2.88, 8.63], [-9.37, 3.52, 8.9], [-8.03, 0.79, 8.89], [-9.29, 5.18, 9.92], [-8.11, 2.45, 9.92], [-8.02, 4.19, 10.89], [-9.38, 1.46, 10.89], [-6.72, 2.12, 11.27], [-5.33, 4.85, 11.27], [-6.69, 3.83, 12.23], [-5.35, 1.1, 12.23], [-5.35, 2.83, 13.21], [-6.69, 0.1, 13.21], [-9.37, 0.79, 13.59], [-8.03, 3.52, 13.59], [-9.37, 2.52, 14.57], [-8.03, 5.25, 14.57], [-8.03, 1.52, 15.54], [-9.37, 4.25, 15.54], [-6.69, 4.94, 15.93], [-5.35, 2.21, 15.93], [-6.69, 1.21, 16.9], [-5.35, 3.94, 16.9], [-5.35, 0.21, 17.87], [-6.69, 2.94, 17.87], [-9.37, 3.62, 18.26], [-8.03, 0.9, 18.26], [-9.37, 5.35, 19.23], [-8.03, 2.62, 19.23], [-8.06, 4.34, 20.28], [-9.35, 1.61, 20.25], [-6.73, 2.33, 20.68], [-5.4, 5.03, 20.64], [-6.74, 4.07, 21.69], [-5.37, 1.34, 21.52], [-5.47, 2.97, 22.71], [-6.51, 0.3, 22.71], [-9.38, 1.02, 23.05], [-8.17, 4.06, 23.07], [-9.31, 2.8, 23.83], [-7.9, 0.42, 23.95], [-7.75, 2.04, 24.63], [-10.43, 3.05, 25.16], [-1.26, 4.95, 6.65], [-0.08, 2.22, 6.65], [-1.13, 1.0, 7.64], [-0.22, 3.73, 7.64], [-15.99, 0.15, 8.63], [-1.41, 2.88, 8.63], [-4.02, 3.52, 8.9], [-2.67, 0.79, 8.89], [-3.93, 5.18, 9.92], [-2.76, 2.45, 9.92], [-2.67, 4.19, 10.89], [-4.03, 1.46, 10.89], [-1.36, 2.12, 11.27], [-16.04, 4.85, 11.27], [-1.34, 3.83, 12.23], [-0.0, 1.1, 12.23], [-0.0, 2.83, 13.21], [-1.34, 0.1, 13.21], [-4.01, 0.79, 13.59], [-2.68, 3.52, 13.59], [-4.01, 2.52, 14.57], [-2.68, 5.25, 14.57], [-2.68, 1.52, 15.54], [-4.01, 4.25, 15.54], [-1.34, 4.94, 15.93], [-0.0, 2.21, 15.93], [-1.34, 1.21, 16.9], [0.0, 3.94, 16.9], [-0.0, 0.21, 17.87], [-1.34, 2.94, 17.87], [-4.01, 3.62, 18.26], [-2.68, 0.9, 18.26], [-4.01, 5.35, 19.23], [-2.68, 2.62, 19.23], [-2.61, 4.36, 20.13], [-4.06, 1.63, 20.19], [-1.36, 2.22, 20.59], [-16.02, 4.96, 20.59], [-1.27, 3.94, 21.48], [-16.05, 1.23, 21.58], [-0.09, 2.9, 22.58], [-1.23, 0.14, 22.61], [-3.95, 0.93, 22.79], [-2.81, 3.67, 22.59], [-3.79, 2.74, 23.71], [-2.66, 0.1, 23.8], [-2.63, 1.65, 24.69], [-3.4, 4.15, 24.94], [-11.97, 4.95, 6.65], [-10.78, 2.22, 6.65], [-11.83, 1.0, 7.64], [-10.92, 3.73, 7.64], [-10.64, 0.15, 8.63], [-12.11, 2.88, 8.63], [-14.73, 3.52, 8.9], [-13.38, 0.79, 8.89], [-14.64, 5.18, 9.92], [-13.47, 2.45, 9.92], [-13.37, 4.19, 10.89], [-14.73, 1.46, 10.89], [-12.07, 2.12, 11.27], [-10.68, 4.85, 11.27], [-12.04, 3.83, 12.23], [-10.71, 1.1, 12.23], [-10.71, 2.83, 13.21], [-12.04, 0.1, 13.21], [-14.72, 0.79, 13.59], [-13.38, 3.52, 13.59], [-14.72, 2.52, 14.57], [-13.38, 5.25, 14.57], [-13.38, 1.52, 15.54], [-14.72, 4.25, 15.54], [-12.04, 4.94, 15.93], [-10.71, 2.21, 15.93], [-12.04, 1.21, 16.9], [-10.71, 3.94, 16.9], [-10.71, 0.21, 17.87], [-12.04, 2.94, 17.87], [-14.72, 3.62, 18.26], [-13.38, 0.9, 18.26], [-14.72, 5.35, 19.23], [-13.38, 2.62, 19.23], [-13.32, 4.35, 20.15], [-14.74, 1.61, 20.23], [-12.08, 2.24, 20.63], [-10.74, 5.09, 20.57], [-11.99, 4.06, 21.52], [-10.74, 1.33, 21.57], [-10.65, 3.05, 22.42], [-11.93, 0.24, 22.69], [-14.76, 0.85, 22.9], [-13.41, 3.78, 22.73], [-14.52, 2.77, 23.68], [-13.41, 0.09, 23.96], [-13.33, 1.77, 24.63], [-14.74, 4.17, 24.81], [-12.88, 0.19, 47.11], [-10.89, 4.48, 46.42], [-6.86, 4.48, 46.43], [-8.88, 0.17, 47.1], [-6.87, 2.7, 44.8], [-12.89, 1.32, 44.91], [-8.87, 1.31, 44.93], [-10.88, 2.7, 44.79], [-8.88, 0.0, 42.82], [-6.87, 4.08, 42.78], [-10.88, 4.07, 42.77], [-12.88, 5.46, 42.81], [-10.89, 2.7, 40.77], [-8.88, 1.33, 40.77], [-12.9, 1.32, 40.77], [-6.87, 2.71, 40.77], [-12.89, 5.43, 38.74], [-10.88, 4.06, 38.74], [-6.87, 4.05, 38.74], [-8.87, 5.44, 38.74], [-6.86, 2.7, 36.71], [-12.88, 1.33, 36.72], [-8.87, 1.32, 36.71], [-10.87, 2.71, 36.71], [-8.86, 5.43, 34.68], [-6.85, 4.06, 34.69], [-10.87, 4.05, 34.68], [-12.87, 5.44, 34.68], [-10.86, 2.7, 32.65], [-8.85, 1.33, 32.66], [-12.87, 1.32, 32.65], [-6.84, 2.71, 32.65], [-12.89, 5.43, 30.61], [-10.87, 4.07, 30.63], [-6.86, 4.12, 30.71], [-8.86, 5.46, 30.62], [-6.88, 2.7, 28.77], [-12.84, 1.28, 28.5], [-8.85, 1.29, 28.52], [-10.83, 2.63, 28.68], [-8.85, 5.39, 26.48], [-14.93, 4.31, 26.76], [-10.75, 3.9, 26.65], [-12.71, 5.26, 26.61], [-4.85, 0.19, 47.11], [-2.86, 4.48, 46.42], [-14.89, 4.48, 46.43], [-0.85, 0.17, 47.1], [-14.9, 2.7, 44.8], [-4.86, 1.32, 44.91], [-0.84, 1.31, 44.93], [-2.85, 2.7, 44.79], [-0.85, 0.0, 42.82], [-14.9, 4.08, 42.78], [-2.85, 4.07, 42.77], [-4.85, 5.46, 42.81], [-2.86, 2.7, 40.77], [-0.85, 1.33, 40.77], [-4.87, 1.32, 40.77], [-14.9, 2.71, 40.77], [-4.86, 5.43, 38.74], [-2.85, 4.06, 38.74], [-14.9, 4.05, 38.74], [-0.84, 5.44, 38.74], [-14.89, 2.7, 36.71], [-4.85, 1.33, 36.72], [-0.84, 1.32, 36.71], [-2.84, 2.71, 36.71], [-0.83, 5.43, 34.68], [-14.88, 4.06, 34.69], [-2.84, 4.05, 34.68], [-4.84, 5.44, 34.68], [-2.84, 2.7, 32.65], [-0.82, 1.33, 32.66], [-4.84, 1.32, 32.65], [-14.87, 2.71, 32.65], [-4.83, 5.43, 30.66], [-2.8, 4.07, 30.61], [-14.89, 4.03, 30.57], [-0.81, 0.01, 30.59], [-14.88, 2.63, 28.55], [-4.84, 1.41, 28.69], [-0.9, 1.35, 28.49], [-2.87, 2.8, 28.54], [-0.84, 0.16, 26.42], [-6.78, 4.42, 27.14], [-2.99, 4.45, 26.69], [-5.0, 0.38, 26.54]], "relaxed_positions_A": [[-6.62, 4.95, 6.65], [-5.43, 2.22, 6.65], [-6.48, 1.0, 7.64], [-5.57, 3.73, 7.64], [-5.29, 0.15, 8.63], [-6.76, 2.88, 8.63], [-9.37, 3.52, 8.9], [-8.03, 0.79, 8.89], [-9.29, 5.18, 9.92], [-8.11, 2.45, 9.92], [-8.02, 4.19, 10.89], [-9.38, 1.46, 10.89], [-6.72, 2.12, 11.27], [-5.33, 4.85, 11.27], [-6.69, 3.83, 12.23], [-5.35, 1.1, 12.23], [-5.35, 2.83, 13.21], [-6.69, 0.1, 13.21], [-9.37, 0.79, 13.59], [-8.03, 3.52, 13.59], [-9.37, 2.52, 14.57], [-8.03, 5.25, 14.57], [-8.03, 1.52, 15.54], [-9.37, 4.25, 15.54], [-6.69, 4.94, 15.93], [-5.35, 2.21, 15.93], [-6.69, 1.21, 16.9], [-5.35, 3.94, 16.9], [-5.35, 0.21, 17.87], [-6.69, 2.94, 17.87], [-9.37, 3.62, 18.26], [-8.03, 0.9, 18.26], [-9.37, 5.35, 19.23], [-8.03, 2.62, 19.23], [-8.06, 4.34, 20.26], [-9.34, 1.61, 20.24], [-6.72, 2.34, 20.66], [-5.4, 5.04, 20.63], [-6.74, 4.07, 21.69], [-5.37, 1.33, 21.52], [-5.47, 2.98, 22.7], [-6.51, 0.31, 22.7], [-9.38, 1.03, 23.05], [-8.15, 4.06, 23.05], [-9.32, 2.81, 23.83], [-7.9, 0.44, 23.96], [-7.75, 2.05, 24.63], [-10.44, 3.02, 25.16], [-1.26, 4.95, 6.65], [-0.08, 2.22, 6.65], [-1.13, 1.0, 7.64], [-0.22, 3.73, 7.64], [-15.99, 0.15, 8.63], [-1.41, 2.88, 8.63], [-4.02, 3.52, 8.9], [-2.67, 0.79, 8.89], [-3.93, 5.18, 9.92], [-2.76, 2.45, 9.92], [-2.67, 4.19, 10.89], [-4.03, 1.46, 10.89], [-1.36, 2.12, 11.27], [-16.04, 4.85, 11.27], [-1.34, 3.83, 12.23], [0.0, 1.1, 12.23], [0.0, 2.83, 13.21], [-1.34, 0.1, 13.21], [-4.01, 0.79, 13.59], [-2.68, 3.52, 13.59], [-4.01, 2.52, 14.57], [-2.68, 5.25, 14.57], [-2.68, 1.52, 15.54], [-4.01, 4.25, 15.54], [-1.34, 4.94, 15.93], [0.0, 2.21, 15.93], [-1.34, 1.21, 16.9], [0.0, 3.94, 16.9], [0.0, 0.21, 17.87], [-1.34, 2.94, 17.87], [-4.01, 3.62, 18.26], [-2.68, 0.9, 18.26], [-4.01, 5.35, 19.23], [-2.68, 2.62, 19.23], [-2.62, 4.37, 20.13], [-4.05, 1.64, 20.18], [-1.36, 2.23, 20.58], [-16.03, 4.99, 20.58], [-1.27, 3.96, 21.48], [-16.04, 1.25, 21.59], [-0.05, 2.94, 22.54], [-1.26, 0.17, 22.59], [-3.95, 0.93, 22.8], [-2.79, 3.67, 22.61], [-3.79, 2.73, 23.72], [-2.66, 0.1, 23.81], [-2.62, 1.65, 24.69], [-3.42, 4.14, 24.95], [-11.97, 4.95, 6.65], [-10.78, 2.22, 6.65], [-11.83, 1.0, 7.64], [-10.92, 3.73, 7.64], [-10.64, 0.15, 8.63], [-12.11, 2.88, 8.63], [-14.73, 3.52, 8.9], [-13.38, 0.79, 8.89], [-14.64, 5.18, 9.92], [-13.47, 2.45, 9.92], [-13.37, 4.19, 10.89], [-14.73, 1.46, 10.89], [-12.07, 2.12, 11.27], [-10.68, 4.85, 11.27], [-12.04, 3.83, 12.23], [-10.71, 1.1, 12.23], [-10.71, 2.83, 13.21], [-12.04, 0.1, 13.21], [-14.72, 0.79, 13.59], [-13.38, 3.52, 13.59], [-14.72, 2.52, 14.57], [-13.38, 5.25, 14.57], [-13.38, 1.52, 15.54], [-14.72, 4.25, 15.54], [-12.04, 4.94, 15.93], [-10.71, 2.21, 15.93], [-12.04, 1.21, 16.9], [-10.71, 3.94, 16.9], [-10.71, 0.21, 17.87], [-12.04, 2.94, 17.87], [-14.72, 3.62, 18.26], [-13.38, 0.9, 18.26], [-14.72, 5.35, 19.23], [-13.38, 2.62, 19.23], [-13.33, 4.36, 20.14], [-14.72, 1.61, 20.24], [-12.07, 2.27, 20.61], [-10.74, 5.1, 20.55], [-11.99, 4.08, 21.51], [-10.74, 1.35, 21.56], [-10.65, 3.07, 22.41], [-11.94, 0.27, 22.66], [-14.81, 0.86, 22.97], [-13.4, 3.81, 22.74], [-14.5, 2.78, 23.69], [-13.39, 0.11, 23.97], [-13.23, 1.81, 24.57], [-14.74, 4.15, 24.83], [-12.9, 0.21, 47.13], [-10.91, 4.5, 46.43], [-6.88, 4.5, 46.45], [-8.9, 0.19, 47.11], [-6.89, 2.72, 44.82], [-12.91, 1.34, 44.92], [-8.89, 1.33, 44.94], [-10.9, 2.72, 44.81], [-8.9, 0.02, 42.84], [-6.89, 4.1, 42.8], [-10.9, 4.09, 42.79], [-12.9, 5.47, 42.83], [-10.91, 2.72, 40.78], [-8.89, 1.35, 40.79], [-12.92, 1.34, 40.78], [-6.89, 2.73, 40.79], [-12.91, 5.45, 38.76], [-10.89, 4.08, 38.76], [-6.89, 4.07, 38.75], [-8.89, 5.46, 38.76], [-6.88, 2.72, 36.73], [-12.89, 1.35, 36.73], [-8.89, 1.34, 36.72], [-10.89, 2.73, 36.73], [-8.88, 5.45, 34.7], [-6.86, 4.08, 34.7], [-10.89, 4.07, 34.69], [-12.89, 5.46, 34.7], [-10.88, 2.72, 32.67], [-8.86, 1.35, 32.67], [-12.89, 1.34, 32.66], [-6.86, 2.73, 32.67], [-12.9, 5.44, 30.61], [-10.88, 4.08, 30.65], [-6.89, 4.14, 30.72], [-8.89, 5.48, 30.62], [-6.89, 2.72, 28.77], [-12.84, 1.3, 28.53], [-8.86, 1.31, 28.53], [-10.85, 2.66, 28.67], [-8.84, 5.38, 26.47], [-14.95, 4.3, 26.78], [-10.76, 3.91, 26.63], [-12.75, 5.28, 26.6], [-4.87, 0.21, 47.13], [-2.88, 4.5, 46.43], [-14.91, 4.5, 46.45], [-0.87, 0.19, 47.11], [-14.92, 2.72, 44.82], [-4.88, 1.34, 44.92], [-0.86, 1.33, 44.94], [-2.87, 2.72, 44.81], [-0.87, 0.02, 42.84], [-14.92, 4.1, 42.8], [-2.87, 4.09, 42.79], [-4.87, 5.47, 42.83], [-2.88, 2.72, 40.78], [-0.86, 1.35, 40.79], [-4.89, 1.34, 40.78], [-14.91, 2.73, 40.79], [-4.88, 5.45, 38.76], [-2.86, 4.08, 38.76], [-14.92, 4.07, 38.75], [-0.86, 5.46, 38.76], [-14.91, 2.72, 36.73], [-4.86, 1.35, 36.73], [-0.86, 1.34, 36.72], [-2.86, 2.73, 36.73], [-0.85, 5.45, 34.7], [-14.89, 4.08, 34.7], [-2.86, 4.07, 34.69], [-4.86, 5.46, 34.7], [-2.85, 2.72, 32.67], [-0.83, 1.35, 32.67], [-4.86, 1.34, 32.66], [-14.89, 2.73, 32.67], [-4.84, 5.44, 30.67], [-2.82, 4.08, 30.63], [-14.91, 4.04, 30.59], [-0.84, 0.03, 30.61], [-14.9, 2.63, 28.57], [-4.87, 1.42, 28.72], [-0.92, 1.34, 28.51], [-2.89, 2.82, 28.55], [-0.87, 0.14, 26.43], [-6.76, 4.41, 27.12], [-3.03, 4.46, 26.7], [-5.02, 0.43, 26.54]], "largest_force_eV_per_A": 0.019}, "notes_on_the_results": {"warnings": ["The slab of TiO₂ carries a field, by which its levels are put 0.15 eV lower at the interface than in its middle. The values are less sure for that.", "In r²SCAN's narrower gaps the two crystals' bands overlap, so charge that passes between them may make the offsets too small.", "The joined cell has rearranged, moving an atom of O in TiO₂ by 1.8 Å, and another search could end elsewhere.", "The crystals have begun to react or mix, and the values include that. These atoms have lost at least half of their shortest bonds to their own crystal, and are bonded to the other: 1 O of TiO₂ (from Ti to Al)."]}, "run_times": ["structure search with the learned potential PET-MAD and D3 (232 atoms): 732 s on 16 vCPUs (AMD EPYC).", "r²SCAN+rVV10 potentials and edges of a bulk crystal in our DFT code, 2 runs (4 to 6 atoms): 7 s each on 16 vCPUs (Intel Xeon).", "HSE06 band edges of a bulk crystal in our DFT code, 2 runs (4 to 6 atoms): 8 to 9 s each on 16 vCPUs (AMD EPYC).", "r²SCAN+rVV10 relaxation of a slab in our DFT code, 3 runs (88 to 232 atoms): 224 to 1,367 s each on 16 vCPUs (Intel Xeon).", "r²SCAN+rVV10 single point of a slab in our DFT code, 3 runs (88 to 232 atoms): 59 to 288 s each on 16 vCPUs (AMD EPYC, Intel Xeon)."]}